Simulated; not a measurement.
{"formula": "Mg3Zr2Ga3", "space_group": "Pmmm", "property": "orbital make-up of the electronic states", "method": {"name": "r²SCAN, with Löwdin's projections of the states", "program": "our DFT code", "known_error": "In our tests on 61 crystals, our DFT code and VASP agreed within 0.05 eV on a centre and 1 point on a share nine times in ten, but another choice of orbitals often changes a share by 10 to 60% of itself, and typically moves a centre by 0.1 eV, or by 0.3 for an early metal's d and 0.7 for a metal's p."}, "notes": ["Our DFT code projects the states on free atoms' orbitals, made orthogonal by Löwdin's method, and our own script averages over energy, so counts and shares are approximate.", "A shell's centre is the mean energy of the middle 80% of its filled states, over all its element's atoms, and its marks are the means around their 10% and 90% points. Its count includes its share of the bonds, so a formally empty shell has one too.", "Energies are from the Fermi level, and states are counted down to −17 eV. A shell may have gaps between its marks, so its centre is a mean and needn't be a level. Weight in a distant band can pull a mark far out, and the centre too.", "Densities of states are of both spins, and are converged to about 5%, except beside narrow peaks and in dips. Those at the Fermi level are averaged over about 0.1 eV, so beside a steep edge they take in its tail.", "The rest of the states lies in shells that aren't named, such as most elements' outer s, or in no orbital, as between the atoms. Most metals' empty p shells aren't projected on, so their neighbours' counts and shares take in part of that weight."], "values": {"filled_shells": {"Zr 4d": {"electrons_per_atom": 3.6, "centre_eV": -1.82, "lower_mark_eV": -4.9, "upper_mark_eV": -0.4}, "Ga 4s": {"electrons_per_atom": 1.3, "centre_eV": -6.55, "lower_mark_eV": -8.6, "upper_mark_eV": -3.3}, "Ga 4p": {"electrons_per_atom": 2.6, "centre_eV": -2.72, "lower_mark_eV": -6.2, "upper_mark_eV": -0.9}}, "states_at_the_fermi_level_per_eV_per_atom": 0.34, "mean_states_per_eV_per_atom_in_ranges_from_the_fermi_level": {"−1.5 to 0 eV": 0.48, "−0.3 to 0 eV": 0.32, "0 to 0.3 eV": 0.3, "0 to 1.5 eV": 0.39}, "shares_at_the_fermi_level_percent": {"Zr 4d": 65, "Ga 4p": 21, "Ga 4s": 2, "the rest": 12}, "states_at_the_fermi_level_per_eV_per_atom_of_its_element": {"Zr 4d": 0.87, "Ga 4s": 0.015, "Ga 4p": 0.19}}, "structure": {"cell": {"a": 4.038, "b": 4.242, "c": 8.689}, "sites": [["Mg", "1a", 0, 0, 0], ["Mg", "1c", 0, 0, 0.5], ["Mg", "1f", 0.5, 0.5, 0], ["Zr", "2r", 0, 0.5, 0.2641], ["Ga", "1h", 0.5, 0.5, 0.5], ["Ga", "2s", 0.5, 0, 0.2467]], "relaxed_in": "r²SCAN", "starting_structure": "a guess, made by putting other elements into another crystal's structure, and relaxing or resizing it with learned potentials"}, "ground_state": {"method": "r²SCAN", "program": "our DFT code", "energy_above_hull_meV_per_atom": 24, "magnetic_order": "none"}, "notes_on_the_results": {"notes": ["Within 1.5 eV of the Fermi level the density of states, per eV and atom and averaged over about 0.1 eV, is highest (0.75) at the lower end of that range. Within 1.5 eV of the Fermi level it is lowest (0.30) at +0.15 eV."]}, "run_times": {"this_property": ["Our DFT code, r²SCAN single point with density of states (8 atoms, 324 k-points, 2,048-point k-mesh for the density of states): 23 s on 16 vCPUs (AMD EPYC)."]}}